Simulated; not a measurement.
{"formula": "Cs2KYAs2", "space_group": "Ibam", "property": "Bader charges", "method": {"name": "r²SCAN+rVV10, with Bader's analysis of the density", "program": "our DFT code", "known_error": "In our tests on over 100 crystals, our DFT code's and VASP's mean charges of an element differed by 0.01 e in the median, and by about 0.3 e at most, in perchlorates, where our DFT code's match a calculation with all the electrons."}, "notes": ["A Bader charge is not an oxidation state: in a salt it's usually smaller, and in an alloy it also counts how the atoms share the space.", "Our own script averages the atoms' charges, and gives any maximum of the density on a bond between two like atoms of a non-metal or metalloid to those atoms.", "The remaining notes are on the crystal's structure and ground state.", "The gap in r²SCAN+rVV10 is typically 20 to 30% too narrow, by our tests."], "values": {"mean_charges_e": {"Cs": 0.7, "K": 0.72, "Y": 1.71, "As": -1.91}, "mean_basin_volumes_Å3": {"Cs": 43.4, "K": 22.0, "Y": 18.4, "As": 50.9}}, "structure": {"cell": {"a": 7.695, "b": 16.24, "c": 7.34}, "sites": [["Cs", "8j", 0.222, 0.1841, 0], ["K", "4a", 0, 0, 0.25], ["Y", "4b", 0.5, 0, 0.25], ["As", "8j", 0.2002, 0.4064, 0]], "relaxed_in": "r²SCAN+rVV10", "starting_structure": "a guess, made by putting other elements into another crystal's structure, and relaxing or resizing it with learned potentials"}, "ground_state": {"method": "r²SCAN+rVV10", "program": "our DFT code", "energy_above_hull_meV_per_atom": 0, "magnetic_order": "none"}, "run_times": {"this_property": ["Our DFT code, r²SCAN+rVV10 single point with Bader charges (12 atoms, 75 k-points): 77 s on 4 vCPUs (Intel Xeon)."]}}